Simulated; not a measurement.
{"series": "Adsorption of NHx on β-Si₃N₄(0001) with 6.0 F and 6.0 NH per nm²", "what_changes": "the number of H", "about": "These values are gathered from the members' own records, and the series may have further members that aren't given here. A pair of members is compared in the methods that have both. The methods disagree on it if two put it in opposite orders, each by more than any stated margin, and it's otherwise too close to tell if one is within that margin. Signs are counted likewise. A percentage is null where the mean size is within the margin. Agreement between methods doesn't show that they're right.", "quantities": [{"quantity": "adsorption energy, in eV", "methods_and_checks": ["Plane-wave PAW DFT, with one adsorbate in a periodic slab's cell. A learned potential proposed the poses, r²SCAN+rVV10 relaxed the best, and the other functionals took its lowest structure, which they relaxed again on metals and left as it was elsewhere, so another form may be lower in them. Each value is for the lowest structure found in which the adsorbate stays whole, counted from the clean slab and the free adsorbate, and is negative for binding. A member that reacted in every start, or in effect in its lowest structure, is missing. Reactions weren't searched for and no barrier was calculated, so a member with no remark on a lower product may be only metastable too. Members can also differ in their cell, as each one's coverage shows, and unlike surfaces in their slab's thickness and in how fully they're ended."], "members": [{"member": "N", "note": "0.7 per nm²; N bonded to the surface's Si at 1.70 Å, with 1 Si–N bond of the slab opened; its class is unchecked against measurements", "r²SCAN+rVV10": -1.31, "rev-vdW-DF2": -1.68, "RPBE-D3": -1.48, "HSE06-D3": -1.38, "ωB97M-V": -1.23}, {"member": "NH2", "note": "0.7 per nm²; hydrogen-bonded; its class is unchecked against measurements", "r²SCAN+rVV10": -0.37, "rev-vdW-DF2": -0.34, "RPBE-D3": -0.33, "HSE06-D3": -0.34, "ωB97M-V": -0.36}, {"member": "NH3", "note": "0.7 per nm²; no bond to the surface; its class is unchecked against measurements", "r²SCAN+rVV10": -0.44, "rev-vdW-DF2": -0.39, "RPBE-D3": -0.41, "HSE06-D3": -0.42, "ωB97M-V": -0.44}], "agreement": {"margin": 0.05, "all methods": {"on_each_member's_sign": {"agree": 3, "disagree": 0}, "on_each_pair's_order": {"agree": 2, "disagree": 0, "too_close_to_tell": 1}}, "rev-vdW-DF2 against r²SCAN+rVV10": {"on_each_member's_sign": {"agree": 3, "disagree": 0}, "on_each_pair's_order": {"agree": 2, "disagree": 0, "too_close_to_tell": 1}, "mean_difference": -0.0967, "mean_absolute_difference_as_percent_of_the_mean_size": 21.2, "mean_absolute_difference_in_changes_between_members_as_percent_of_their_mean_size": 44.7}, "RPBE-D3 against r²SCAN+rVV10": {"on_each_member's_sign": {"agree": 3, "disagree": 0}, "on_each_pair's_order": {"agree": 3, "disagree": 0}, "mean_difference": -0.0333, "mean_absolute_difference_as_percent_of_the_mean_size": 11.3, "mean_absolute_difference_in_changes_between_members_as_percent_of_their_mean_size": 22.3}, "HSE06-D3 against r²SCAN+rVV10": {"on_each_member's_sign": {"agree": 3, "disagree": 0}, "on_each_pair's_order": {"agree": 3, "disagree": 0}, "mean_difference": -0.00667, "mean_absolute_difference_as_percent_of_the_mean_size": 5.7, "mean_absolute_difference_in_changes_between_members_as_percent_of_their_mean_size": 10.6}, "ωB97M-V against r²SCAN+rVV10": {"on_each_member's_sign": {"agree": 3, "disagree": 0}, "on_each_pair's_order": {"agree": 3, "disagree": 0}, "mean_difference": 0.03, "mean_absolute_difference_as_percent_of_the_mean_size": 4.2, "mean_absolute_difference_in_changes_between_members_as_percent_of_their_mean_size": 8.5}}}]}